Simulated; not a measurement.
{"material": "P6₃mc GaN(11-20) on Fd-3m CoAl₂O₄(111)", "family": "junctions of semiconductors and insulators", "design": {"substrate": "CoAl2O4", "film": "GaN", "fit": 1}, "method": "One abrupt interface between two stoichiometric slabs in vacuum, at 0 K, with the film strained to the substrate. Indices are on the axes of each space group's standard setting. Each crystal was relaxed beforehand in r²SCAN+rVV10 in VASP. The learned potential PET-MAD ranked its faces and endings, and with D3 chose the arrangement, and but for magnetic metals and some other magnets set the film's thinning and inner displacements and each slab's far face, which DFT holds as they are. r²SCAN+rVV10 in our DFT code (PAW, 480 eV, dipole correction) relaxed up to 6 Å on each side of the interface, and the same atoms of each slab alone, for up to three pairs of endings. The values are those of the pair with the highest work of separation less the cost of its two cuts, which is the potential's less what the bare slabs gain in DFT. Band edges are those of the unstrained bulk crystals in HSE06, plus any spin–orbit shift from r²SCAN in VASP, lined up by the atoms' potentials in each slab's middle, and followed to the interface along any field there.", "check_against_measurements": {"summary": "The valence offsets were compared with published measurements on 103 pairs, whatever face was measured, and the conduction offsets on 40, many of them derived from measured gaps. They were 0.91 and 0.93 eV off (root mean square). Half of the valence offsets were within 0.38 eV, but 19 missed by over 1 eV, and the worst by 3.9 eV. Sorted afterwards, those with a face that is said to be made neutral by a partly filled plane, or with a warning of a field, did no better than predicting no change, and those with a gap of over 6 eV were about 1.2 eV off. The work and the dipole are unchecked. About a fifth of the library was added after this comparison: most of its magnets, ordered alloys and semimetals, every crystal of over 24 atoms, and those with Pr, Nd or a noble gas.", "properties": {"valence offset": {"bar": "missed, with a mean error in a change of 0.92 eV, against a bar of 0.35 and 1.76 for predicting no change", "least_change_taken_as_resolved": "0.95 eV"}, "conduction offset": {"bar": "missed, with a mean error in a change of 0.70 eV, against a bar of 0.35 and 1.42 for predicting no change", "least_change_taken_as_resolved": "0.95 eV"}}}, "known_limit": "Our DFT code often warns that a k-mesh, which is shifted off Γ, lacks the crystal's symmetry. For 107 bulk crystals with that warning, the HSE06 gaps were within 0.1 eV of VASP's. Its effect on the slabs is untested.", "warnings": ["HSE06 can miss a magnet's gap by over 1 eV. It makes those of iron(III)'s and chromium(III)'s oxides too wide, and those of manganese(II)'s compounds too narrow.", "Nothing tests how far the two crystals would react in time, or whether this interface could be grown. Other faces, endings or oxygen contents can give very different values."], "caution": "Some of these results are doubtful; see the notes after them.", "substrate": {"formula": "CoAl2O4", "space_group": "Fd-3m", "lattice_lengths_A": [8.068, 8.068, 8.068], "face": "(111)", "cells_in_the_ending": 2, "outer_planes_before_relaxing": "O, Al at 1.2 Å, Co₂ at 1.8 Å, O₇ at 2.5 Å", "on_the_relaxed_bare_face": "each element's outermost atom lies at a depth of 0.0 Å for O, 1.1 Å for Co and 1.3 Å for Al", "space_group_note": "The group is that without the spins. The cell was relaxed in a magnetic order of lower symmetry.", "hse06_gap_eV": 5.09, "r2scan_rvv10_gap_without_spin_orbit_coupling_eV": 2.26, "spin_orbit_coupling_included": false, "bare_ionisation_energy_eV": 7.32, "bare_electron_affinity_eV": 2.23}, "film": {"formula": "GaN", "space_group": "P6_3mc", "lattice_lengths_A": [3.182, 3.182, 5.183], "face": "(11-20)", "cells_in_the_ending": 1, "outer_planes_before_relaxing": "Ga₂N₂, Ga₂N₂ at 1.6 Å", "on_the_relaxed_bare_face": "each element's outermost atom lies at a depth of 0.0 Å for N and 0.2 Å for Ga", "note": "The lattice lengths are the unstrained crystal's, and the bare levels the strained film's.", "hse06_gap_eV": 3.2, "r2scan_rvv10_gap_without_spin_orbit_coupling_eV": 2.32, "spin_orbit_coupling_included": true, "bare_ionisation_energy_eV": 6.59, "bare_electron_affinity_eV": 3.39}, "fit": "2 cells of GaN(11-20) on 2 of CoAl₂O₄(111), with [1-100] along [10-1], in 56.4 Å² and 208 atoms; the film is strained by +3.5% and −4.7% in the plane and +0.3% along its normal", "values": {"valence_offset_eV": -0.64, "conduction_offset_eV": -2.53, "work_of_separation_J_per_m2": 1.7, "shortest_distance_across_A": 1.82, "interface_dipole_eV": -1.37, "alignment": "staggered (type II), with the lower conduction edge in GaN and the higher valence edge in CoAl₂O₄"}, "standard_errors": {"valence_offset_eV": 0.01, "conduction_offset_eV": 0.01, "interface_dipole_eV": 0.01}, "definitions": {"valence_offset_eV": "The film's valence edge less the substrate's.", "conduction_offset_eV": "The film's conduction edge less the substrate's.", "work_of_separation_J_per_m2": "The energy to part the interface into two relaxed slabs, with the film still strained.", "shortest_distance_across_A": "The shortest distance between an atom of the substrate and one of the film.", "interface_dipole_eV": "How far joining raises the film's levels against the substrate's, from where a common vacuum level puts them.", "standard_errors": "Rough allowances for tied endings, a field in a slab, charge in r²SCAN's bands or a semimetal's gap on the k-mesh. They aren't statistical, and leave out the method's own error."}, "search": ["the learned potential PET-MAD, with D3's dispersion, relaxed 32 placings of 2 pairs of endings, and has a work of separation of 1.62 J/m² for this one", "CoAl₂O₄(111) is made neutral by a partly filled outer plane, and ends, before relaxing and in 2 cells of its face, in O, Al at 1.2 Å, Co₂ at 1.8 Å, O₇ at 2.5 Å", "GaN ends, before relaxing and in one cell of its face, in Ga₂N₂, Ga₂N₂ at 1.6 Å", "the potential has no spin, and was given Zn in place of Co"], "other_endings": ["in the same DFT with CoAl₂O₄ ending in O, Co at 0.6 Å, Al at 1.2 Å, Co at 1.8 Å, which ranks 0.00 J/m² behind: valence offset −0.63 eV, conduction offset −2.52 eV, dipole −1.36 eV and work of separation 1.70 J/m², with a bare ionisation energy of 7.32 eV for CoAl₂O₄ and Ga–O nearest across (its joined cell's furthest atom, of Co, moved 1.73 Å; less sure, for states deep in a bare slab's gap, a rearranged joined cell and a rearranged bare slab)", "another pair of endings ties with the first, in this ranking or in the potential's alone, so its values could have come first"], "bonding": "shortest distance across 1.82 Å (Ga–O, the film's atom first); contacts within 1.17 times their covalent radii and 0.7 Å of both atoms' shortest: Ga–O 1.8 per nm² at 1.82 Å, N–Al 1.8 per nm² at 1.98 Å, N–Co 3.5 per nm² at 2.05 Å", "magnetism": ["bulk CoAl₂O₄ is antiferromagnetic, with 2.6 µB on Co, which came lowest from 2 collinear starts in VASP's r²SCAN before it was relaxed, by 16 meV for each magnetic atom; longer and non-collinear orders weren't tried, and the real crystal's may differ", "in our DFT code's spheres, which differ from VASP's, its magnetic atoms nearest the interface have 2.4 µB on Co, against 2.3 to 2.4 µB on Co at the bare face; inside the slab they have 2.4 µB on Co", "CoAl₂O₄'s cells are counted as magnetic ones, and its slab's moments needn't cancel", "with spins started as in the bulk, the joined cell has 0.0 µB, and its parts 0.0"], "moments_of_the_structures_atoms_bohr_magnetons": [0.09, 0.0, 2.33, 2.35, 0.04, 0.07, 0.07, 0.1, 0.06, 0.03, -0.01, -0.0, -0.0, 0.0, 0.0, 0.0, 0.0, 0.05, 0.06, -0.05, -0.06, -0.05, -0.06, -0.06, -0.05, -2.41, -2.39, -0.0, -0.0, 2.44, 2.42, 0.06, 0.06, 0.06, 0.05, 0.06, 0.06, -0.06, -0.06, -0.0, -0.0, -0.0, -0.0, -0.0, -0.0, 0.06, 0.06, -0.06, -0.06, -0.06, -0.06, -0.06, -0.06, -2.42, -2.42, -0.0, 0.0, 2.42, 2.42, 0.06, 0.06, 0.06, 0.06, 0.06, 0.06, -0.06, -0.06, 0.0, 0.0, 0.0, 0.0, 0.0, 0.0, 0.06, 0.06, -0.06, -0.06, -0.06, -0.06, -0.06, -0.05, -2.43, -2.43, 0.0, 0.0, 2.42, 2.41, 0.05, 0.06, 0.05, 0.05, 0.05, 0.06, -0.05, -0.06, -0.0, 0.0, -0.0, -0.0, -0.0, 0.0, -0.05, 0.01, -0.04, -0.1, -0.05, -0.08, -0.05, -2.36, -2.37, -0.0, -0.04, -0.0, 0.0, -0.0, -0.0, -0.0, -0.0, 0.0, -0.0, -0.0, -0.0, -0.0, -0.0, -0.0, 0.0, -0.0, -0.0, -0.0, -0.0, -0.0, -0.0, -0.0, -0.0, -0.0, -0.0, -0.0, -0.0, -0.0, -0.0, -0.0, -0.0, -0.0, -0.0, -0.0, 0.0, -0.0, -0.0, -0.0, -0.0, -0.0, -0.0, -0.0, 0.0, -0.01, -0.0, 0.0, -0.0, -0.0, -0.05, 0.0, 0.0, -0.0, -0.0, -0.0, -0.0, -0.0, -0.0, -0.0, -0.0, 0.0, -0.0, 0.0, -0.0, -0.0, -0.0, -0.0, 0.0, -0.0, -0.0, 0.0, 0.0, -0.0, -0.0, -0.0, 0.0, 0.0, -0.0, 0.0, 0.0, -0.0, -0.0, -0.0, 0.0, 0.0, -0.0, 0.0, 0.0, 0.0, -0.0, -0.0, 0.0, -0.0, -0.01, -0.0, -0.0, -0.0, -0.05], "structure": {"cell_A": [[5.705, 0.0, 0.0], [0.0, 9.881, 0.0], [0.0, 0.0, 53.76]], "symbols": "O Al Co Co O O O O O O O Al Al Al Al Al Al O O O O O O O O Co Co Al Al Co Co O O O O O O O O Al Al Al Al Al Al O O O O O O O O Co Co Al Al Co Co O O O O O O O O Al Al Al Al Al Al O O O O O O O O Co Co Al Al Co Co O O O O O O O O Al Al Al Al Al Al O O O O O O O Co Co Al O Ga Ga N N Ga Ga N N Ga Ga N N Ga Ga N N Ga Ga N N Ga Ga N N Ga Ga N N Ga Ga N N Ga Ga N N Ga Ga N N Ga Ga N N Ga Ga N N Ga Ga N N Ga Ga N N Ga Ga N N Ga Ga N N Ga Ga N N Ga Ga N N Ga Ga N N Ga Ga N N Ga Ga N N Ga Ga N N Ga Ga N N Ga Ga N N", "substrate_atoms": 112, "positions_from_the_learned_potential_A": [[3.5, 2.95, 7.45], [2.92, 1.98, 8.72], [3.98, 4.38, 8.56], [0.01, 0.04, 9.4], [4.41, 5.75, 9.77], [2.81, 3.25, 9.99], [1.59, 1.06, 9.58], [0.01, 8.13, 9.81], [4.1, 0.99, 9.71], [5.61, 3.37, 9.98], [2.78, 8.29, 9.88], [4.23, 2.52, 10.98], [5.47, 4.9, 10.98], [1.35, 2.59, 10.87], [1.38, 7.63, 10.89], [2.87, 0.0, 10.83], [4.22, 7.39, 10.6], [0.08, 6.55, 11.72], [2.8, 1.61, 11.83], [1.18, 4.08, 12.01], [2.81, 6.8, 11.9], [4.35, 4.02, 12.13], [4.12, 8.98, 11.94], [5.68, 1.84, 11.98], [1.58, 9.07, 12.0], [2.75, 5.02, 12.61], [5.65, 0.02, 12.64], [5.69, 3.3, 13.24], [2.88, 8.25, 13.17], [0.01, 6.59, 13.73], [2.85, 1.64, 13.77], [1.59, 7.51, 14.43], [0.0, 4.75, 14.43], [4.12, 7.51, 14.43], [4.44, 2.56, 14.43], [2.85, 9.69, 14.43], [1.26, 2.56, 14.43], [2.85, 4.94, 14.56], [0.0, 9.88, 14.56], [1.43, 4.12, 15.53], [2.85, 6.59, 15.53], [4.28, 4.12, 15.53], [4.28, 9.06, 15.53], [0.0, 1.65, 15.53], [1.43, 9.06, 15.53], [2.85, 8.23, 16.49], [0.0, 3.29, 16.49], [4.12, 5.67, 16.62], [0.0, 8.42, 16.62], [1.59, 5.67, 16.62], [1.26, 0.73, 16.62], [2.85, 3.48, 16.62], [4.44, 0.73, 16.62], [0.0, 6.59, 17.27], [2.85, 1.65, 17.27], [2.85, 4.94, 17.86], [0.0, 9.88, 17.86], [2.85, 8.23, 18.44], [0.0, 3.29, 18.44], [4.44, 9.15, 19.09], [2.85, 6.4, 19.09], [1.26, 9.15, 19.09], [1.59, 4.21, 19.09], [0.0, 1.46, 19.09], [4.12, 4.21, 19.09], [0.0, 6.59, 19.22], [2.85, 1.65, 19.22], [4.28, 5.76, 20.18], [0.0, 8.23, 20.18], [1.43, 5.76, 20.18], [1.43, 0.82, 20.18], [2.85, 3.29, 20.18], [4.28, 0.82, 20.18], [0.0, 0.0, 21.15], [2.85, 4.94, 21.15], [1.26, 7.32, 21.28], [2.85, 0.19, 21.28], [4.44, 7.32, 21.28], [4.12, 2.38, 21.28], [0.0, 5.13, 21.28], [1.59, 2.38, 21.28], [2.86, 8.22, 21.96], [5.7, 3.3, 21.95], [0.03, 6.57, 22.55], [2.84, 1.66, 22.48], [5.61, 9.8, 23.11], [2.79, 4.92, 23.1], [1.49, 0.94, 23.6], [5.67, 8.01, 23.82], [4.05, 0.87, 23.69], [4.43, 5.76, 23.69], [2.82, 3.09, 23.74], [1.25, 5.84, 23.77], [2.96, 8.25, 23.94], [5.65, 3.28, 23.89], [1.37, 7.42, 25.1], [2.64, 0.02, 24.64], [4.23, 7.17, 24.82], [4.23, 2.38, 24.85], [5.69, 4.92, 24.89], [1.37, 2.44, 24.79], [2.81, 1.54, 25.71], [5.63, 6.53, 25.84], [5.66, 1.69, 25.85], [1.62, 9.07, 25.88], [1.22, 3.99, 25.95], [2.86, 6.71, 25.9], [4.4, 3.94, 26.07], [1.78, 0.6, 27.16], [2.77, 4.97, 26.63], [0.01, 3.01, 27.05], [1.42, 2.36, 27.95], [1.73, 0.79, 46.07], [0.22, 3.26, 46.07], [1.94, 2.6, 46.31], [0.02, 5.07, 46.31], [4.76, 0.68, 44.75], [2.9, 3.16, 44.75], [4.76, 2.6, 44.7], [2.89, 5.07, 44.7], [1.91, 0.68, 43.09], [0.04, 3.15, 43.09], [1.92, 2.61, 43.12], [0.03, 5.08, 43.12], [4.77, 0.68, 41.52], [2.88, 3.15, 41.52], [4.76, 2.6, 41.52], [2.89, 5.07, 41.52], [1.92, 0.68, 39.92], [0.03, 3.15, 39.92], [1.91, 2.6, 39.92], [0.04, 5.07, 39.92], [4.77, 0.68, 38.33], [2.88, 3.15, 38.33], [4.76, 2.6, 38.33], [2.89, 5.07, 38.33], [1.92, 0.68, 36.73], [0.03, 3.15, 36.73], [1.91, 2.6, 36.73], [0.04, 5.07, 36.73], [4.77, 0.68, 35.14], [2.88, 3.15, 35.14], [4.76, 2.6, 35.14], [2.89, 5.07, 35.14], [1.92, 0.68, 33.56], [0.03, 3.15, 33.55], [1.9, 2.6, 33.58], [0.04, 5.07, 33.53], [4.75, 0.68, 31.99], [2.88, 3.17, 32.02], [4.75, 2.61, 31.95], [2.89, 5.1, 31.93], [1.88, 0.72, 30.39], [0.01, 3.13, 30.32], [1.88, 2.62, 30.51], [0.03, 5.05, 30.31], [4.58, 0.79, 28.98], [2.79, 3.14, 28.86], [4.66, 2.63, 28.71], [2.87, 5.03, 28.7], [1.73, 5.73, 46.07], [0.22, 8.2, 46.07], [1.94, 7.54, 46.31], [0.02, 0.13, 46.31], [4.76, 5.62, 44.75], [2.9, 8.1, 44.75], [4.76, 7.54, 44.7], [2.89, 0.13, 44.7], [1.91, 5.63, 43.09], [0.04, 8.1, 43.09], [1.92, 7.55, 43.12], [0.03, 0.14, 43.12], [4.77, 5.62, 41.52], [2.88, 8.09, 41.52], [4.76, 7.54, 41.52], [2.89, 0.13, 41.52], [1.92, 5.62, 39.92], [0.03, 8.09, 39.92], [1.91, 7.54, 39.92], [0.04, 0.13, 39.92], [4.77, 5.62, 38.33], [2.88, 8.09, 38.33], [4.76, 7.54, 38.33], [2.89, 0.13, 38.33], [1.92, 5.62, 36.73], [0.03, 8.09, 36.73], [1.91, 7.54, 36.73], [0.04, 0.13, 36.73], [4.77, 5.62, 35.14], [2.88, 8.09, 35.14], [4.76, 7.54, 35.14], [2.89, 0.13, 35.14], [1.92, 5.62, 33.54], [0.03, 8.09, 33.55], [1.9, 7.54, 33.55], [0.04, 0.13, 33.54], [4.77, 5.62, 31.96], [2.88, 8.07, 31.97], [4.77, 7.55, 31.94], [2.88, 0.11, 31.95], [1.9, 5.6, 30.29], [0.03, 8.09, 30.32], [1.89, 7.52, 30.34], [0.02, 0.14, 30.34], [4.59, 5.74, 28.96], [3.04, 8.14, 28.97], [4.77, 7.54, 28.78], [2.86, 0.09, 28.81]], "relaxed_positions_A": [[3.5, 2.95, 7.45], [2.92, 1.98, 8.72], [3.98, 4.38, 8.56], [0.01, 0.04, 9.4], [4.41, 5.75, 9.77], [2.81, 3.25, 9.99], [1.59, 1.06, 9.58], [0.01, 8.13, 9.81], [4.1, 0.99, 9.71], [5.61, 3.37, 9.98], [2.78, 8.29, 9.88], [4.23, 2.52, 10.98], [5.47, 4.9, 10.98], [1.35, 2.59, 10.87], [1.38, 7.63, 10.89], [2.87, 0.0, 10.83], [4.22, 7.39, 10.6], [0.08, 6.55, 11.72], [2.8, 1.61, 11.83], [1.18, 4.08, 12.01], [2.81, 6.8, 11.9], [4.35, 4.02, 12.13], [4.12, 8.98, 11.94], [5.68, 1.84, 11.98], [1.58, 9.07, 12.0], [2.75, 5.02, 12.61], [5.65, 0.02, 12.64], [5.69, 3.3, 13.24], [2.88, 8.25, 13.17], [0.01, 6.59, 13.73], [2.85, 1.64, 13.77], [1.59, 7.51, 14.43], [0.0, 4.75, 14.43], [4.12, 7.51, 14.43], [4.44, 2.56, 14.43], [2.85, 9.69, 14.43], [1.26, 2.56, 14.43], [2.85, 4.94, 14.56], [0.0, 9.88, 14.56], [1.43, 4.12, 15.53], [2.85, 6.59, 15.53], [4.28, 4.12, 15.53], [4.28, 9.06, 15.53], [0.0, 1.65, 15.53], [1.43, 9.06, 15.53], [2.85, 8.23, 16.49], [0.0, 3.29, 16.49], [4.12, 5.67, 16.62], [0.0, 8.42, 16.62], [1.59, 5.67, 16.62], [1.26, 0.73, 16.62], [2.85, 3.48, 16.62], [4.44, 0.73, 16.62], [0.0, 6.59, 17.27], [2.85, 1.65, 17.27], [2.85, 4.94, 17.86], [0.0, 9.88, 17.86], [2.85, 8.23, 18.44], [0.0, 3.29, 18.44], [4.44, 9.15, 19.09], [2.85, 6.4, 19.09], [1.26, 9.15, 19.09], [1.59, 4.21, 19.09], [0.0, 1.46, 19.09], [4.12, 4.21, 19.09], [0.0, 6.59, 19.22], [2.85, 1.65, 19.22], [4.28, 5.76, 20.18], [0.0, 8.23, 20.18], [1.43, 5.76, 20.18], [1.43, 0.82, 20.18], [2.85, 3.29, 20.18], [4.28, 0.82, 20.18], [0.0, 0.0, 21.15], [2.85, 4.94, 21.15], [1.26, 7.32, 21.28], [2.85, 0.19, 21.28], [4.44, 7.32, 21.28], [4.12, 2.38, 21.28], [0.0, 5.13, 21.28], [1.59, 2.38, 21.28], [2.86, 8.23, 21.98], [5.7, 3.3, 21.95], [0.02, 6.57, 22.55], [2.84, 1.66, 22.48], [5.61, 9.79, 23.09], [2.78, 4.9, 23.1], [1.49, 0.93, 23.61], [5.66, 8.0, 23.84], [4.04, 0.85, 23.73], [4.42, 5.75, 23.71], [2.82, 3.07, 23.76], [1.24, 5.84, 23.78], [2.93, 8.23, 23.98], [5.63, 3.26, 23.91], [1.35, 7.4, 25.1], [2.63, 0.01, 24.68], [4.22, 7.16, 24.85], [4.22, 2.36, 24.88], [5.68, 4.91, 24.9], [1.37, 2.43, 24.8], [2.78, 1.53, 25.75], [5.62, 6.51, 25.87], [5.68, 1.67, 25.89], [1.59, 9.05, 25.92], [1.21, 3.99, 25.94], [2.85, 6.72, 25.95], [4.4, 3.92, 26.06], [1.63, 0.59, 27.16], [2.77, 4.96, 26.65], [0.01, 3.03, 27.07], [1.43, 2.4, 27.94], [1.75, 0.81, 46.04], [0.24, 3.28, 46.04], [1.95, 2.61, 46.28], [0.03, 5.08, 46.28], [4.77, 0.7, 44.72], [2.92, 3.17, 44.72], [4.78, 2.62, 44.67], [2.91, 5.09, 44.67], [1.93, 0.7, 43.06], [0.05, 3.17, 43.05], [1.94, 2.62, 43.09], [0.05, 5.09, 43.09], [4.79, 0.69, 41.49], [2.9, 3.16, 41.49], [4.78, 2.62, 41.49], [2.91, 5.09, 41.49], [1.94, 0.69, 39.89], [0.05, 3.16, 39.89], [1.93, 2.62, 39.89], [0.06, 5.09, 39.89], [4.79, 0.69, 38.3], [2.9, 3.16, 38.3], [4.78, 2.62, 38.3], [2.91, 5.09, 38.3], [1.94, 0.69, 36.7], [0.05, 3.16, 36.7], [1.93, 2.62, 36.7], [0.06, 5.09, 36.7], [4.79, 0.69, 35.11], [2.9, 3.16, 35.1], [4.78, 2.62, 35.1], [2.91, 5.09, 35.11], [1.93, 0.69, 33.51], [0.05, 3.16, 33.51], [1.92, 2.61, 33.55], [0.06, 5.08, 33.5], [4.76, 0.7, 31.94], [2.9, 3.18, 31.99], [4.77, 2.62, 31.93], [2.9, 5.11, 31.9], [1.9, 0.72, 30.33], [0.03, 3.13, 30.29], [1.9, 2.62, 30.49], [0.05, 5.06, 30.28], [4.64, 0.76, 28.84], [2.82, 3.14, 28.85], [4.67, 2.63, 28.7], [2.9, 5.04, 28.7], [1.75, 5.75, 46.04], [0.24, 8.22, 46.04], [1.95, 7.55, 46.28], [0.03, 0.14, 46.28], [4.77, 5.64, 44.72], [2.92, 8.11, 44.72], [4.78, 7.56, 44.67], [2.91, 0.15, 44.67], [1.93, 5.64, 43.06], [0.05, 8.11, 43.05], [1.94, 7.56, 43.09], [0.05, 0.15, 43.09], [4.79, 5.63, 41.49], [2.9, 8.1, 41.49], [4.78, 7.56, 41.49], [2.91, 0.15, 41.49], [1.94, 5.63, 39.89], [0.05, 8.1, 39.89], [1.93, 7.56, 39.89], [0.06, 0.15, 39.89], [4.79, 5.63, 38.3], [2.9, 8.1, 38.3], [4.78, 7.56, 38.3], [2.91, 0.15, 38.3], [1.94, 5.63, 36.7], [0.05, 8.1, 36.7], [1.93, 7.56, 36.7], [0.06, 0.15, 36.7], [4.79, 5.63, 35.11], [2.9, 8.1, 35.1], [4.78, 7.56, 35.1], [2.91, 0.15, 35.11], [1.94, 5.64, 33.51], [0.04, 8.1, 33.51], [1.92, 7.56, 33.51], [0.05, 0.14, 33.51], [4.79, 5.63, 31.92], [2.9, 8.08, 31.92], [4.78, 7.56, 31.92], [2.89, 0.12, 31.92], [1.92, 5.61, 30.26], [0.03, 8.11, 30.29], [1.89, 7.54, 30.3], [0.03, 0.16, 30.31], [4.63, 5.75, 28.9], [3.01, 8.14, 28.87], [4.76, 7.57, 28.76], [2.86, 0.11, 28.73]], "largest_force_eV_per_A": 0.074}, "notes_on_the_results": {"warnings": ["Alone, the slab of CoAl₂O₄ has states deep in its gap, as a face that isn't fully reconstructed does. Its bare levels, the dipole and the work may therefore be far from a real surface's, and so may the line-up where the crystals hardly bond.", "The joined cell has rearranged, moving an atom of Co in CoAl₂O₄ by 1.8 Å, and another search could end elsewhere.", "Alone, the slab of CoAl₂O₄ has rearranged, moving an atom of Co by 1.5 Å, much as in the joined cell. Its bare levels are that slab's, and the work is measured against it."]}, "run_times": ["structure search with the learned potential PET-MAD and D3 (208 atoms): 825 s on 16 vCPUs (AMD EPYC).", "r²SCAN+rVV10 potentials and edges of a bulk crystal in our DFT code, 2 runs (4 to 14 atoms): 6 to 10 s each on 16 vCPUs (AMD EPYC, Intel Xeon).", "HSE06 band edges of a bulk crystal in our DFT code, 2 runs (4 to 14 atoms): 9 to 35 s each on 16 vCPUs (AMD EPYC, Intel Xeon).", "r²SCAN+rVV10 relaxation of a slab in our DFT code, 7 runs (96 to 208 atoms): 71 to 3,749 s each on 16 vCPUs (AMD EPYC, Intel Xeon).", "r²SCAN+rVV10 single point of a slab in our DFT code, 5 runs (96 to 208 atoms): 33 to 541 s each on 16 vCPUs (AMD EPYC, Intel Xeon)."]}